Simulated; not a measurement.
{"material": "F-43m AlSb(110) on Pmn2₁ Cu₂MgSiS₄(010)", "family": "junctions of semiconductors and insulators", "design": {"substrate": "Cu2MgSiS4", "film": "AlSb", "fit": 1}, "method": "One abrupt interface between two stoichiometric slabs in vacuum, at 0 K, with the film strained to the substrate. Indices are on the axes of each space group's standard setting. Each crystal was relaxed beforehand in r²SCAN+rVV10 in VASP. The learned potential PET-MAD ranked its faces and endings, and with D3 chose the arrangement, and but for magnetic metals and some other magnets set the film's thinning and inner displacements and each slab's far face, which DFT holds as they are. r²SCAN+rVV10 in our DFT code (PAW, 480 eV, dipole correction) relaxed up to 6 Å on each side of the interface, and the same atoms of each slab alone, for up to three pairs of endings. The values are those of the pair with the highest work of separation less the cost of its two cuts, which is the potential's less what the bare slabs gain in DFT. Band edges are those of the unstrained bulk crystals in HSE06, plus any spin–orbit shift from r²SCAN in VASP, lined up by the atoms' potentials in each slab's middle, and followed to the interface along any field there.", "check_against_measurements": {"summary": "The valence offsets were compared with published measurements on 103 pairs, whatever face was measured, and the conduction offsets on 40, many of them derived from measured gaps. They were 0.91 and 0.93 eV off (root mean square). Half of the valence offsets were within 0.38 eV, but 19 missed by over 1 eV, and the worst by 3.9 eV. Sorted afterwards, those with a face that is said to be made neutral by a partly filled plane, or with a warning of a field, did no better than predicting no change, and those with a gap of over 6 eV were about 1.2 eV off. The work and the dipole are unchecked. About a fifth of the library was added after this comparison: most of its magnets, ordered alloys and semimetals, every crystal of over 24 atoms, and those with Pr, Nd or a noble gas.", "properties": {"valence offset": {"bar": "missed, with a mean error in a change of 0.92 eV, against a bar of 0.35 and 1.76 for predicting no change", "least_change_taken_as_resolved": "0.95 eV"}, "conduction offset": {"bar": "missed, with a mean error in a change of 0.70 eV, against a bar of 0.35 and 1.42 for predicting no change", "least_change_taken_as_resolved": "0.95 eV"}}}, "known_limit": "Our DFT code often warns that a k-mesh, which is shifted off Γ, lacks the crystal's symmetry. For 107 bulk crystals with that warning, the HSE06 gaps were within 0.1 eV of VASP's. Its effect on the slabs is untested.", "warnings": ["Nothing tests how far the two crystals would react in time, or whether this interface could be grown. Other faces, endings or oxygen contents can give very different values."], "substrate": {"formula": "Cu2MgSiS4", "space_group": "Pmn2_1", "lattice_lengths_A": [7.507, 6.385, 6.154], "face": "(010)", "cells_in_the_ending": 1, "outer_planes_before_relaxing": "Cu₂S₂, MgSiS at 1.0 Å, S at 1.3 Å", "on_the_relaxed_bare_face": "each element's outermost atom lies at a depth of 0.0 Å for S, 0.7 Å for Cu, 1.0 Å for Si and 1.2 Å for Mg", "hse06_gap_eV": 3.11, "r2scan_rvv10_gap_without_spin_orbit_coupling_eV": 2.24, "spin_orbit_coupling_included": true, "bare_ionisation_energy_eV": 6.01, "bare_electron_affinity_eV": 2.91}, "film": {"formula": "AlSb", "space_group": "F-43m", "lattice_lengths_A": [6.165, 6.165, 6.165], "face": "(110)", "cells_in_the_ending": 1, "outer_planes_before_relaxing": "AlSb, AlSb at 2.2 Å", "on_the_relaxed_bare_face": "each element's outermost atom lies at a depth of 0.0 Å for Sb and 0.8 Å for Al", "note": "The lattice lengths are the unstrained crystal's, and the bare levels the strained film's.", "hse06_gap_eV": 1.55, "r2scan_rvv10_gap_without_spin_orbit_coupling_eV": 1.45, "spin_orbit_coupling_included": true, "bare_ionisation_energy_eV": 5.15, "bare_electron_affinity_eV": 3.59}, "fit": "5 cells of AlSb(110) on 3 of Cu₂MgSiS₄(010), with [001] along [001], in 138.6 Å² and 254 atoms; the film is strained by +3.3% and −0.2% in the plane and −0.6% along its normal", "values": {"valence_offset_eV": 1.04, "conduction_offset_eV": -0.51, "work_of_separation_J_per_m2": 0.61, "shortest_distance_across_A": 2.49, "interface_dipole_eV": 0.17, "alignment": "straddling (type I), with the lower conduction edge in AlSb and the higher valence edge in AlSb"}, "standard_errors": {}, "definitions": {"valence_offset_eV": "The film's valence edge less the substrate's.", "conduction_offset_eV": "The film's conduction edge less the substrate's.", "work_of_separation_J_per_m2": "The energy to part the interface into two relaxed slabs, with the film still strained.", "shortest_distance_across_A": "The shortest distance between an atom of the substrate and one of the film.", "interface_dipole_eV": "How far joining raises the film's levels against the substrate's, from where a common vacuum level puts them."}, "search": ["the learned potential PET-MAD, with D3's dispersion, relaxed 32 placings, and has a work of separation of 0.62 J/m² for this one", "Cu₂MgSiS₄ ends, before relaxing and in one cell of its face, in Cu₂S₂, MgSiS at 1.0 Å, S at 1.3 Å", "AlSb ends, before relaxing and in one cell of its face, in AlSb, AlSb at 2.2 Å"], "other_endings": [], "bonding": "shortest distance across 2.49 Å (Al–S, the film's atom first); contacts within 1.17 times their covalent radii and 0.7 Å of both atoms' shortest: Al–S 2.9 per nm² at 2.49–2.53 Å, Sb–Cu 4.3 per nm² at 2.57–2.81 Å", "structure": {"cell_A": [[6.154, 0.0, 0.0], [0.0, 22.52, 0.0], [0.0, 0.0, 56.0]], "symbols": "S S Cu Cu S Si Mg S S Mg Si S Cu Cu S S S S Cu Cu S Si Mg S S Mg Si S Cu Cu S S S S Cu Cu S Si Mg S S Mg Si S Cu Cu S S S S Cu Cu S Si Mg S S Mg Si S Cu Cu S S S S Cu Cu S Si Mg S S Mg Si S Cu Cu S S S S Cu Cu S Si Mg S S Mg Si S Cu Cu S S S S Cu Cu S Si Mg S S Mg Si S Cu Cu S S S S Cu Cu S Si Mg S S Mg Si S Cu Cu S S S S Cu Cu S Si Mg S S Mg Si S Cu Cu S S Al Sb Al Sb Al Sb Al Sb Al Sb Al Sb Al Sb Al Sb Al Sb Al Sb Al Sb Al Sb Al Sb Al Sb Al Sb Al Sb Al Sb Al Sb Al Sb Al Sb Al Sb Al Sb Al Sb Al Sb Al Sb Al Sb Al Sb Al Sb Al Sb Al Sb Al Sb Al Sb Al Sb Al Sb Al Sb Al Sb Al Sb Al Sb Al Sb Al Sb Al Sb Al Sb Al Sb Al Sb Al Sb Al Sb Al Sb Al Sb Al Sb Al Sb Al Sb Al Sb Al Sb Al Sb Al Sb", "substrate_atoms": 144, "positions_from_the_learned_potential_A": [[0.74, 1.72, 7.41], [0.74, 5.78, 7.41], [2.82, 1.86, 8.13], [2.82, 5.64, 8.13], [4.04, 22.52, 8.32], [0.05, 22.52, 8.44], [0.13, 3.75, 8.64], [3.8, 3.75, 8.79], [0.68, 0.0, 10.52], [3.14, 0.0, 10.62], [3.12, 3.75, 10.83], [0.99, 3.75, 10.93], [0.01, 1.83, 11.7], [0.01, 5.68, 11.7], [3.89, 2.02, 11.83], [3.89, 5.49, 11.82], [0.8, 1.72, 13.87], [0.8, 5.79, 13.87], [3.07, 1.9, 13.97], [3.07, 5.61, 13.97], [4.06, 0.0, 14.79], [0.05, 0.0, 14.89], [0.06, 3.75, 15.04], [3.76, 3.75, 15.13], [0.69, 0.0, 16.93], [3.14, 0.0, 17.03], [3.12, 3.75, 17.17], [0.99, 3.75, 17.28], [6.15, 1.86, 18.09], [6.15, 5.65, 18.09], [3.88, 2.03, 18.2], [3.88, 5.47, 18.2], [0.85, 1.71, 20.24], [0.8, 5.83, 20.26], [3.11, 1.94, 20.37], [3.07, 5.67, 20.35], [4.11, 22.52, 21.05], [0.07, 22.52, 21.27], [0.09, 3.75, 21.32], [3.8, 3.82, 21.47], [0.69, 0.0, 23.32], [3.15, 0.0, 23.26], [3.17, 3.66, 23.51], [1.02, 3.87, 23.55], [0.05, 1.96, 24.39], [0.07, 5.72, 24.57], [3.93, 1.96, 24.47], [3.93, 5.28, 24.74], [0.74, 9.23, 7.41], [0.74, 13.29, 7.41], [2.82, 9.37, 8.13], [2.82, 13.15, 8.13], [4.04, 7.5, 8.32], [0.05, 7.51, 8.44], [0.13, 11.26, 8.64], [3.8, 11.26, 8.79], [0.68, 7.51, 10.52], [3.14, 7.51, 10.62], [3.12, 11.26, 10.83], [0.99, 11.26, 10.93], [0.01, 9.34, 11.7], [0.01, 13.19, 11.7], [3.89, 9.53, 11.83], [3.89, 12.99, 11.82], [0.8, 9.23, 13.87], [0.8, 13.29, 13.87], [3.07, 9.4, 13.97], [3.07, 13.12, 13.97], [4.06, 7.51, 14.79], [0.05, 7.51, 14.89], [0.06, 11.26, 15.04], [3.76, 11.26, 15.13], [0.69, 7.51, 16.93], [3.14, 7.51, 17.03], [3.12, 11.26, 17.17], [0.99, 11.26, 17.28], [6.15, 9.37, 18.09], [6.15, 13.16, 18.09], [3.88, 9.54, 18.2], [3.88, 12.98, 18.2], [0.85, 9.18, 20.19], [0.85, 13.34, 20.2], [3.12, 9.44, 20.38], [3.12, 13.08, 20.38], [4.04, 7.54, 21.27], [0.03, 7.54, 21.3], [0.1, 11.26, 21.13], [3.84, 11.26, 21.59], [0.63, 7.62, 23.35], [3.09, 7.36, 23.53], [3.11, 11.26, 23.59], [1.01, 11.26, 23.37], [6.12, 9.61, 24.57], [6.12, 12.91, 24.58], [3.81, 9.5, 24.72], [3.81, 13.02, 24.72], [0.74, 16.74, 7.41], [0.74, 20.8, 7.41], [2.82, 16.87, 8.13], [2.82, 20.66, 8.13], [4.04, 15.01, 8.32], [0.05, 15.01, 8.44], [0.13, 18.77, 8.64], [3.8, 18.77, 8.79], [0.68, 15.02, 10.52], [3.14, 15.02, 10.62], [3.12, 18.77, 10.83], [0.99, 18.77, 10.93], [0.01, 16.85, 11.7], [0.01, 20.69, 11.7], [3.89, 17.04, 11.83], [3.89, 20.5, 11.82], [0.8, 16.73, 13.87], [0.8, 20.8, 13.87], [3.07, 16.91, 13.97], [3.07, 20.63, 13.97], [4.06, 15.01, 14.79], [0.05, 15.01, 14.89], [0.06, 18.77, 15.04], [3.76, 18.77, 15.13], [0.69, 15.01, 16.93], [3.14, 15.01, 17.03], [3.12, 18.77, 17.17], [0.99, 18.77, 17.28], [6.15, 16.87, 18.09], [6.15, 20.66, 18.09], [3.88, 17.05, 18.2], [3.88, 20.49, 18.2], [0.8, 16.68, 20.26], [0.85, 20.81, 20.24], [3.07, 16.85, 20.35], [3.11, 20.57, 20.37], [4.04, 14.98, 21.27], [0.03, 14.98, 21.3], [0.09, 18.77, 21.32], [3.8, 18.7, 21.47], [0.63, 14.9, 23.35], [3.09, 15.17, 23.53], [3.17, 18.87, 23.5], [1.03, 18.66, 23.54], [0.08, 16.81, 24.56], [0.05, 20.56, 24.39], [3.92, 17.24, 24.74], [3.94, 20.57, 24.48], [2.18, 0.01, 47.83], [0.96, 2.26, 48.59], [5.74, 2.26, 46.29], [4.24, 0.01, 46.18], [2.62, 0.0, 44.03], [1.11, 2.26, 44.06], [5.71, 2.25, 41.88], [4.21, 22.52, 41.88], [2.64, 22.52, 39.71], [1.13, 2.25, 39.71], [5.71, 2.25, 37.54], [4.21, 22.52, 37.54], [2.64, 22.52, 35.37], [1.13, 2.25, 35.38], [5.71, 2.25, 33.21], [4.21, 22.52, 33.21], [2.67, 22.52, 31.03], [1.17, 2.26, 31.06], [5.8, 2.31, 28.87], [4.39, 22.52, 28.94], [2.35, 22.52, 27.33], [1.16, 2.28, 26.71], [2.18, 4.51, 47.83], [0.96, 6.77, 48.59], [5.74, 6.77, 46.29], [4.24, 4.51, 46.18], [2.62, 4.51, 44.03], [1.11, 6.76, 44.06], [5.71, 6.75, 41.88], [4.21, 4.5, 41.88], [2.64, 4.5, 39.71], [1.13, 6.75, 39.71], [5.71, 6.75, 37.54], [4.21, 4.5, 37.54], [2.64, 4.5, 35.37], [1.13, 6.75, 35.38], [5.71, 6.75, 33.21], [4.21, 4.5, 33.21], [2.65, 4.52, 31.02], [1.13, 6.76, 31.06], [5.72, 6.81, 28.88], [4.28, 4.54, 28.88], [2.62, 4.64, 26.81], [1.06, 6.8, 26.71], [2.18, 9.02, 47.83], [0.96, 11.27, 48.59], [5.74, 11.27, 46.29], [4.24, 9.02, 46.18], [2.62, 9.01, 44.03], [1.11, 11.26, 44.06], [5.71, 11.25, 41.88], [4.21, 9.0, 41.88], [2.64, 9.0, 39.71], [1.13, 11.25, 39.71], [5.71, 11.25, 37.54], [4.21, 9.0, 37.54], [2.64, 9.0, 35.37], [1.13, 11.25, 35.38], [5.71, 11.25, 33.21], [4.21, 9.0, 33.21], [2.61, 9.0, 31.05], [1.13, 11.25, 31.07], [5.61, 11.26, 29.0], [4.14, 9.02, 28.85], [2.44, 9.15, 26.76], [0.76, 11.26, 26.72], [2.18, 13.52, 47.83], [0.96, 15.77, 48.59], [5.74, 15.77, 46.29], [4.24, 13.52, 46.18], [2.62, 13.52, 44.03], [1.11, 15.77, 44.06], [5.71, 15.76, 41.88], [4.21, 13.51, 41.88], [2.64, 13.51, 39.71], [1.13, 15.76, 39.71], [5.71, 15.76, 37.54], [4.21, 13.51, 37.54], [2.64, 13.51, 35.37], [1.13, 15.76, 35.38], [5.71, 15.76, 33.21], [4.21, 13.51, 33.21], [2.61, 13.51, 31.05], [1.12, 15.75, 31.05], [5.72, 15.7, 28.88], [4.14, 13.49, 28.85], [2.44, 13.37, 26.76], [1.06, 15.72, 26.7], [2.18, 18.03, 47.83], [0.96, 20.28, 48.59], [5.74, 20.28, 46.29], [4.24, 18.03, 46.18], [2.62, 18.02, 44.03], [1.11, 20.27, 44.06], [5.71, 20.26, 41.88], [4.21, 18.01, 41.88], [2.64, 18.01, 39.71], [1.13, 20.26, 39.71], [5.71, 20.26, 37.54], [4.21, 18.01, 37.54], [2.64, 18.01, 35.37], [1.13, 20.26, 35.38], [5.71, 20.26, 33.21], [4.21, 18.01, 33.21], [2.65, 18.0, 31.03], [1.17, 20.26, 31.06], [5.8, 20.2, 28.87], [4.28, 17.98, 28.88], [2.62, 17.89, 26.8], [1.16, 20.24, 26.71]], "relaxed_positions_A": [[0.74, 1.72, 7.41], [0.74, 5.78, 7.41], [2.82, 1.86, 8.13], [2.82, 5.64, 8.13], [4.04, 22.52, 8.32], [0.05, 22.52, 8.44], [0.13, 3.75, 8.64], [3.8, 3.75, 8.79], [0.68, 0.0, 10.52], [3.14, 0.0, 10.62], [3.12, 3.75, 10.83], [0.99, 3.75, 10.93], [0.01, 1.83, 11.7], [0.01, 5.68, 11.7], [3.89, 2.02, 11.83], [3.89, 5.49, 11.82], [0.8, 1.72, 13.87], [0.8, 5.79, 13.87], [3.07, 1.9, 13.97], [3.07, 5.61, 13.97], [4.06, 0.0, 14.79], [0.05, 0.0, 14.89], [0.06, 3.75, 15.04], [3.76, 3.75, 15.13], [0.69, 0.0, 16.93], [3.14, 0.0, 17.03], [3.12, 3.75, 17.17], [0.99, 3.75, 17.28], [6.15, 1.86, 18.09], [6.15, 5.65, 18.09], [3.88, 2.03, 18.2], [3.88, 5.47, 18.2], [0.84, 1.71, 20.24], [0.79, 5.83, 20.26], [3.1, 1.93, 20.37], [3.05, 5.68, 20.35], [4.1, 22.52, 21.06], [0.08, 22.52, 21.28], [0.08, 3.75, 21.36], [3.79, 3.82, 21.48], [0.69, 0.0, 23.32], [3.14, 0.0, 23.29], [3.17, 3.65, 23.52], [1.03, 3.89, 23.57], [0.07, 1.96, 24.4], [0.03, 5.74, 24.61], [3.95, 1.96, 24.48], [3.92, 5.29, 24.75], [0.74, 9.23, 7.41], [0.74, 13.29, 7.41], [2.82, 9.37, 8.13], [2.82, 13.15, 8.13], [4.04, 7.5, 8.32], [0.05, 7.51, 8.44], [0.13, 11.26, 8.64], [3.8, 11.26, 8.79], [0.68, 7.51, 10.52], [3.14, 7.51, 10.62], [3.12, 11.26, 10.83], [0.99, 11.26, 10.93], [0.01, 9.34, 11.7], [0.01, 13.19, 11.7], [3.89, 9.53, 11.83], [3.89, 12.99, 11.82], [0.8, 9.23, 13.87], [0.8, 13.29, 13.87], [3.07, 9.4, 13.97], [3.07, 13.12, 13.97], [4.06, 7.51, 14.79], [0.05, 7.51, 14.89], [0.06, 11.26, 15.04], [3.76, 11.26, 15.13], [0.69, 7.51, 16.93], [3.14, 7.51, 17.03], [3.12, 11.26, 17.17], [0.99, 11.26, 17.28], [6.15, 9.37, 18.09], [6.15, 13.16, 18.09], [3.88, 9.54, 18.2], [3.88, 12.98, 18.2], [0.83, 9.19, 20.19], [0.83, 13.33, 20.19], [3.1, 9.41, 20.37], [3.1, 13.1, 20.37], [4.03, 7.53, 21.28], [0.03, 7.54, 21.3], [0.07, 11.26, 21.16], [3.82, 11.26, 21.58], [0.62, 7.62, 23.35], [3.08, 7.35, 23.55], [3.09, 11.26, 23.59], [0.99, 11.26, 23.37], [6.11, 9.61, 24.61], [6.11, 12.91, 24.62], [3.81, 9.51, 24.71], [3.81, 13.01, 24.71], [0.74, 16.74, 7.41], [0.74, 20.8, 7.41], [2.82, 16.87, 8.13], [2.82, 20.66, 8.13], [4.04, 15.01, 8.32], [0.05, 15.01, 8.44], [0.13, 18.77, 8.64], [3.8, 18.77, 8.79], [0.68, 15.02, 10.52], [3.14, 15.02, 10.62], [3.12, 18.77, 10.83], [0.99, 18.77, 10.93], [0.01, 16.85, 11.7], [0.01, 20.69, 11.7], [3.89, 17.04, 11.83], [3.89, 20.5, 11.82], [0.8, 16.73, 13.87], [0.8, 20.8, 13.87], [3.07, 16.91, 13.97], [3.07, 20.63, 13.97], [4.06, 15.01, 14.79], [0.05, 15.01, 14.89], [0.06, 18.77, 15.04], [3.76, 18.77, 15.13], [0.69, 15.01, 16.93], [3.14, 15.01, 17.03], [3.12, 18.77, 17.17], [0.99, 18.77, 17.28], [6.15, 16.87, 18.09], [6.15, 20.66, 18.09], [3.88, 17.05, 18.2], [3.88, 20.49, 18.2], [0.79, 16.69, 20.26], [0.84, 20.81, 20.24], [3.05, 16.84, 20.35], [3.1, 20.58, 20.37], [4.03, 14.99, 21.28], [0.03, 14.98, 21.3], [0.08, 18.77, 21.36], [3.79, 18.7, 21.48], [0.62, 14.9, 23.35], [3.08, 15.17, 23.55], [3.17, 18.87, 23.52], [1.03, 18.63, 23.57], [0.03, 16.79, 24.61], [0.07, 20.56, 24.4], [3.92, 17.23, 24.75], [3.95, 20.57, 24.48], [2.19, 0.01, 47.85], [0.97, 2.27, 48.61], [5.76, 2.26, 46.31], [4.26, 0.01, 46.2], [2.64, 0.01, 44.05], [1.13, 2.26, 44.08], [5.73, 2.25, 41.9], [4.23, 22.52, 41.9], [2.65, 22.52, 39.73], [1.15, 2.25, 39.73], [5.73, 2.25, 37.56], [4.23, 22.52, 37.56], [2.65, 22.52, 35.39], [1.15, 2.25, 35.4], [5.73, 2.25, 33.23], [4.23, 22.52, 33.23], [2.68, 22.52, 31.06], [1.18, 2.26, 31.08], [5.81, 2.31, 28.9], [4.4, 22.52, 28.96], [2.37, 22.52, 27.33], [1.16, 2.27, 26.71], [2.19, 4.52, 47.85], [0.97, 6.77, 48.61], [5.76, 6.77, 46.31], [4.26, 4.52, 46.2], [2.64, 4.51, 44.05], [1.13, 6.76, 44.08], [5.73, 6.75, 41.9], [4.23, 4.5, 41.9], [2.65, 4.5, 39.73], [1.15, 6.75, 39.73], [5.73, 6.75, 37.56], [4.23, 4.5, 37.56], [2.65, 4.5, 35.39], [1.15, 6.75, 35.4], [5.73, 6.75, 33.23], [4.23, 4.5, 33.23], [2.67, 4.52, 31.04], [1.13, 6.76, 31.07], [5.73, 6.81, 28.9], [4.29, 4.53, 28.89], [2.63, 4.61, 26.82], [1.09, 6.79, 26.72], [2.19, 9.02, 47.85], [0.97, 11.27, 48.61], [5.76, 11.27, 46.31], [4.26, 9.02, 46.2], [2.64, 9.02, 44.05], [1.13, 11.27, 44.08], [5.73, 11.26, 41.9], [4.23, 9.01, 41.9], [2.65, 9.01, 39.73], [1.15, 11.26, 39.73], [5.73, 11.26, 37.56], [4.23, 9.01, 37.56], [2.65, 9.01, 35.39], [1.15, 11.26, 35.4], [5.73, 11.26, 33.23], [4.23, 9.01, 33.23], [2.63, 9.0, 31.07], [1.14, 11.26, 31.09], [5.63, 11.26, 29.01], [4.15, 9.02, 28.85], [2.45, 9.15, 26.76], [0.78, 11.26, 26.73], [2.19, 13.53, 47.85], [0.97, 15.78, 48.61], [5.76, 15.78, 46.31], [4.26, 13.52, 46.2], [2.64, 13.52, 44.05], [1.13, 15.77, 44.08], [5.73, 15.76, 41.9], [4.23, 13.51, 41.9], [2.65, 13.51, 39.73], [1.15, 15.76, 39.73], [5.73, 15.76, 37.56], [4.23, 13.51, 37.56], [2.65, 13.51, 35.39], [1.15, 15.76, 35.4], [5.73, 15.76, 33.23], [4.23, 13.51, 33.23], [2.63, 13.51, 31.07], [1.13, 15.75, 31.07], [5.73, 15.7, 28.9], [4.15, 13.5, 28.85], [2.45, 13.37, 26.76], [1.08, 15.73, 26.72], [2.19, 18.03, 47.85], [0.97, 20.28, 48.61], [5.76, 20.28, 46.31], [4.26, 18.03, 46.2], [2.64, 18.02, 44.05], [1.13, 20.28, 44.08], [5.73, 20.27, 41.9], [4.23, 18.01, 41.9], [2.65, 18.01, 39.73], [1.15, 20.27, 39.73], [5.73, 20.27, 37.56], [4.23, 18.01, 37.56], [2.65, 18.01, 35.39], [1.15, 20.27, 35.4], [5.73, 20.27, 33.23], [4.23, 18.01, 33.23], [2.67, 17.99, 31.04], [1.18, 20.25, 31.08], [5.81, 20.21, 28.9], [4.29, 17.98, 28.89], [2.63, 17.91, 26.82], [1.15, 20.25, 26.71]], "largest_force_eV_per_A": 0.049}, "run_times": ["structure search with the learned potential PET-MAD and D3 (254 atoms): 310 s on 16 vCPUs (AMD EPYC).", "r²SCAN+rVV10 potentials and edges of a bulk crystal in our DFT code, 2 runs (2 to 16 atoms): 8 to 19 s each on 16 vCPUs (AMD EPYC, Intel Xeon).", "HSE06 band edges of a bulk crystal in our DFT code, 2 runs (2 to 16 atoms): 15 to 22 s each on 16 vCPUs (AMD EPYC, Intel Xeon).", "r²SCAN+rVV10 relaxation of a slab in our DFT code, 3 runs (110 to 254 atoms): 211 to 2,115 s each on 16 vCPUs (AMD EPYC, Intel Xeon).", "r²SCAN+rVV10 single point of a slab in our DFT code, 3 runs (110 to 254 atoms): 108 to 996 s each on 16 vCPUs (AMD EPYC, Intel Xeon)."]}